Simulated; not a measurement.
{"material": "P6₃/mmc Co(10-10) on I4/mmm K₂HgO₂(001)", "family": "metals on semiconductors and insulators", "design": {"substrate": "K2HgO2", "film": "Co", "fit": 1}, "method": "One abrupt interface between two stoichiometric slabs in vacuum, at 0 K, with the film strained to the substrate. Indices are on the axes of each space group's standard setting. Each crystal was relaxed beforehand in r²SCAN+rVV10 in VASP. The learned potential PET-MAD ranked its faces and endings, and with D3 chose the arrangement, and but for magnetic metals and some other magnets set the film's thinning and inner displacements and each slab's far face, which DFT holds as they are. r²SCAN+rVV10 in our DFT code (PAW, 480 eV, dipole correction) relaxed up to 6 Å on each side of the interface, and the same atoms of each slab alone, for up to three pairs of endings. The values are those of the pair with the highest work of separation less the cost of its two cuts, which is the potential's less what the bare slabs gain in DFT. Band edges are those of the unstrained bulk crystals in HSE06, plus any spin–orbit shift from r²SCAN in VASP, lined up by the atoms' potentials in each slab's middle, and followed to the interface along any field there.", "check_against_measurements": {"summary": "The barriers were compared with published measurements on 249 pairs, whatever face was measured and with a pair's two barriers related by its measured gap, and were 0.45 eV off for electrons and 0.53 for holes (root mean square), with the largest misses on wide gaps. Their differences between two substrates under one metal beat predicting none, though for electrons only narrowly without the gaps of over 5 eV, but those between two metals on one substrate didn't: they were 0.44 eV off against 0.38, though 70% of those measured at 0.2 eV or more had the right sign. The works were compared with those of 62 pairs, mostly from liquid drops on ceramics or glass and then raised by 28% (the median by which the solid metals' calculated surface energies exceed their liquids' measured surface tensions), and were 0.76 J/m² too high on average, most of all on nitrides, SiC and diamond, and their differences were worse than predicting none (1.04 against 0.54 J/m²). The dipole is unchecked. Where two metals' barriers were calculated to differ by 0.65 eV or more, the measured difference was typically a third of that, so a ranking of metals is the calculation's, and may not hold in real contacts. The 25 electron barriers that were calculated at 0.6 eV or less, with 1.5 eV or more for holes, were 0.5 eV too low on average. About a fifth of the library was added after this comparison: most of its magnets, ordered alloys and semimetals, every crystal of over 24 atoms, and those with Pr, Nd or a noble gas. Eleven electron barriers with those metals, seven of them Cr's, were then 0.77 eV off, or 0.43 without Cr on BN, which was 2.2 eV too low. Three more were stopped unfinished.", "properties": {"electron barrier": {"bar": "missed, with an error in a change of substrate of 0.63 eV, against a bar of 0.40 and 1.31 for predicting no change", "least_change_taken_as_resolved": "0.65 eV"}, "hole barrier": {"bar": "missed, with an error in a change of substrate of 0.80 eV, against a bar of 0.40 and 1.71 for predicting no change", "least_change_taken_as_resolved": "0.8 eV"}}, "failed": {"a barrier's change between two metals on one substrate": "an error of 0.44 eV, against a bar of 0.40 and 0.38 for predicting no change", "work of separation": "an error in a change of 1.04 J/m², against a bar of 0.45 and 0.54 for predicting no change"}}, "known_limit": "Against measurements of liquid metals on crystals with a gap, this method's works of separation did worse than predicting no change. They are those of ideal, clean faces, and can be many times the measured ones, above all on diamond, SiC and nitrides. Our DFT code often warns that a k-mesh, which is shifted off Γ, lacks the crystal's symmetry. For 107 bulk crystals with that warning, the HSE06 gaps were within 0.1 eV of VASP's. Its effect on the slabs is untested.", "warnings": ["Nothing tests how far the two crystals would react in time, or whether this interface could be grown. Other faces, endings or oxygen contents can give very different values."], "caution": "Some of these results are doubtful; see the notes after them.", "substrate": {"formula": "K2HgO2", "space_group": "I4/mmm", "lattice_lengths_A": [3.856, 3.856, 13.988], "face": "(001)", "cells_in_the_ending": 1, "outer_planes_before_relaxing": "K, O at 0.4 Å, Hg at 2.4 Å", "on_the_relaxed_bare_face": "each element's outermost atom lies at a depth of 0.0 Å for K, 0.4 Å for O and 2.4 Å for Hg", "hse06_gap_eV": 3.29, "r2scan_rvv10_gap_without_spin_orbit_coupling_eV": 2.36, "spin_orbit_coupling_included": true, "bare_ionisation_energy_eV": 3.85, "bare_electron_affinity_eV": 0.56}, "film": {"formula": "Co", "space_group": "P6_3/mmc", "lattice_lengths_A": [2.466, 2.466, 4.003], "face": "(10-10)", "cells_in_the_ending": 1, "outer_planes_before_relaxing": "Co, Co at 0.7 Å, Co at 2.1 Å, Co at 2.8 Å", "note": "The lattice lengths are the unstrained crystal's, and the bare levels the strained film's.", "bare_work_function_eV": 4.87}, "fit": "3 cells of Co(10-10) on 2 of K₂HgO₂(001), with [0001] along [010], in 29.7 Å² and 66 atoms; the film is strained by +4.2% and −3.7% in the plane and −0.3% along its normal", "values": {"electron_barrier_eV": 1.74, "hole_barrier_eV": 1.55, "work_of_separation_J_per_m2": 1.28, "shortest_distance_across_A": 1.85, "interface_dipole_eV": 2.57}, "standard_errors": {}, "definitions": {"electron_barrier_eV": "The substrate's conduction edge less the Fermi level.", "hole_barrier_eV": "The Fermi level less the substrate's valence edge.", "work_of_separation_J_per_m2": "The energy to part the interface into two relaxed slabs, with the film still strained.", "shortest_distance_across_A": "The shortest distance between an atom of the substrate and one of the film.", "interface_dipole_eV": "How far joining raises the film's levels against the substrate's, from where a common vacuum level puts them."}, "search": ["the learned potential PET-MAD, with D3's dispersion, relaxed 32 placings, and has a work of separation of 1.13 J/m² for this one", "K₂HgO₂ ends, before relaxing and in one cell of its face, in K, O at 0.4 Å, Hg at 2.4 Å", "Co ends, before relaxing and in one cell of its face, in Co, Co at 0.7 Å, Co at 2.1 Å, Co at 2.8 Å", "the potential has no spin, and was given Ni in place of Co", "in the search, ferromagnetic Co kept its bulk's structure throughout"], "other_endings": [], "bonding": "shortest distance across 1.85 Å (Co–O, the film's atom first); contacts within 1.17 times their covalent radii and 0.7 Å of both atoms' shortest: Co–O 10.1 per nm² at 1.85–1.86 Å, Co–K 6.7 per nm² at 3.23–3.25 Å", "structure": {"cell_A": [[3.856, 0.0, 0.0], [0.0, 7.712, 0.0], [0.0, 0.0, 46.08]], "symbols": "K O Hg O K K O Hg O K K O Hg O K K O Hg O K K O Hg O K K O Hg O K Co Co Co Co Co Co Co Co Co Co Co Co Co Co Co Co Co Co Co Co Co Co Co Co Co Co Co Co Co Co Co Co Co Co Co Co", "substrate_atoms": 30, "positions_from_the_learned_potential_A": [[1.93, 1.93, 6.97], [0.01, 3.86, 7.39], [0.0, 0.0, 9.37], [3.85, 7.71, 11.34], [1.93, 1.93, 11.72], [0.0, 0.0, 13.96], [1.93, 1.93, 14.35], [1.93, 1.93, 16.34], [1.93, 1.93, 18.33], [0.0, 0.0, 18.72], [1.93, 1.93, 20.96], [0.0, 3.86, 21.69], [3.85, 7.69, 23.3], [3.84, 0.03, 26.48], [1.91, 1.86, 25.49], [1.93, 5.79, 6.97], [0.01, 0.0, 7.39], [0.0, 3.86, 9.37], [3.85, 3.86, 11.34], [1.93, 5.78, 11.72], [0.0, 3.86, 13.96], [1.93, 5.78, 14.35], [1.93, 5.78, 16.34], [1.93, 5.78, 18.33], [0.0, 3.86, 18.72], [1.93, 5.78, 20.96], [0.01, 0.0, 21.21], [3.85, 3.87, 23.65], [3.83, 3.86, 25.69], [1.92, 5.87, 25.5], [1.91, 3.88, 39.11], [3.84, 2.6, 38.4], [1.91, 5.17, 36.98], [3.84, 3.88, 36.27], [1.91, 3.88, 34.85], [3.84, 2.6, 34.14], [1.91, 5.17, 32.72], [3.84, 3.88, 32.01], [1.91, 3.88, 30.59], [3.84, 2.6, 29.88], [1.91, 5.17, 28.46], [3.84, 3.88, 27.75], [1.91, 6.45, 39.11], [3.84, 5.17, 38.4], [1.91, 0.03, 36.98], [3.84, 6.45, 36.27], [1.91, 6.45, 34.85], [3.84, 5.17, 34.14], [1.91, 0.03, 32.72], [3.84, 6.45, 32.01], [1.91, 6.45, 30.59], [3.84, 5.17, 29.88], [1.91, 0.03, 28.46], [3.84, 6.45, 27.75], [1.91, 1.31, 39.11], [3.84, 0.03, 38.4], [1.91, 2.6, 36.98], [3.84, 1.31, 36.27], [1.91, 1.31, 34.85], [3.84, 0.03, 34.14], [1.91, 2.6, 32.72], [3.84, 1.31, 32.01], [1.91, 1.31, 30.59], [3.84, 0.03, 29.88], [1.91, 2.6, 28.46], [3.84, 1.31, 27.75]], "relaxed_positions_A": [[1.93, 1.93, 6.97], [0.01, 3.86, 7.39], [0.0, 0.0, 9.37], [3.85, 7.71, 11.34], [1.93, 1.93, 11.72], [0.0, 0.0, 13.96], [1.93, 1.93, 14.35], [1.93, 1.93, 16.34], [1.93, 1.93, 18.33], [0.0, 0.0, 18.72], [1.93, 1.93, 20.96], [0.0, 3.86, 21.61], [3.84, 7.69, 23.23], [3.84, 0.02, 26.66], [1.91, 1.74, 25.43], [1.93, 5.79, 6.97], [0.01, 0.0, 7.39], [0.0, 3.86, 9.37], [3.85, 3.86, 11.34], [1.93, 5.78, 11.72], [0.0, 3.86, 13.96], [1.93, 5.78, 14.35], [1.93, 5.78, 16.34], [1.93, 5.78, 18.33], [0.0, 3.86, 18.72], [1.93, 5.78, 20.96], [0.01, 0.01, 21.14], [3.85, 3.87, 23.55], [3.84, 3.87, 25.6], [1.91, 5.99, 25.44], [1.91, 3.88, 39.17], [3.84, 2.6, 38.46], [1.91, 5.17, 37.04], [3.84, 3.88, 36.33], [1.91, 3.88, 34.91], [3.84, 2.6, 34.2], [1.91, 5.16, 32.78], [3.84, 3.88, 32.11], [1.91, 3.88, 30.67], [3.84, 2.65, 29.96], [1.91, 5.09, 28.54], [3.84, 3.88, 27.45], [1.91, 6.45, 39.17], [3.84, 5.17, 38.46], [1.91, 0.03, 37.04], [3.84, 6.45, 36.33], [1.91, 6.45, 34.91], [3.84, 5.17, 34.2], [1.91, 0.03, 32.76], [3.84, 6.44, 32.11], [1.91, 6.42, 30.65], [3.84, 5.12, 29.96], [1.91, 0.02, 28.64], [3.84, 6.4, 27.96], [1.91, 1.31, 39.17], [3.84, 0.03, 38.46], [1.91, 2.6, 37.04], [3.84, 1.31, 36.33], [1.91, 1.31, 34.91], [3.84, 0.03, 34.2], [1.91, 2.6, 32.78], [3.84, 1.32, 32.11], [1.91, 1.34, 30.65], [3.84, 0.03, 30.04], [1.91, 2.67, 28.54], [3.84, 1.36, 27.96]], "largest_force_eV_per_A": 0.03}, "notes_on_the_results": {"warnings": ["The joined cell has rearranged, moving an atom of O in K₂HgO₂ by 1.3 Å, and another search could end elsewhere.", "The crystals have begun to react or mix, and the values include that. These atoms have lost at least half of their shortest bonds to their own crystal, and are bonded to the other: 1 O of K₂HgO₂ (from Hg to Co)."]}, "run_times": ["structure search with the learned potential PET-MAD and D3 (66 atoms): 136 s on 16 vCPUs (AMD EPYC).", "r²SCAN+rVV10 potentials and edges of a bulk crystal in our DFT code (5 atoms): 7 s on 16 vCPUs (AMD EPYC).", "HSE06 band edges of a bulk crystal in our DFT code (5 atoms): 10 s on 16 vCPUs (AMD EPYC).", "r²SCAN+rVV10 relaxation of a slab in our DFT code, 3 runs (30 to 66 atoms): 31 to 581 s each on 16 vCPUs (AMD EPYC, Intel Xeon).", "r²SCAN+rVV10 single point of a slab in our DFT code, 3 runs (30 to 66 atoms): 35 to 811 s each on 16 vCPUs (Intel Xeon)."]}